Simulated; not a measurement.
{"formula": "IrTa(PO4)3", "space_group": "P1", "property": "orbital make-up of the electronic states", "method": {"name": "r²SCAN, with Löwdin's projections of the states", "program": "our DFT code", "known_error": "In our tests on 61 crystals, our DFT code and VASP agreed within 0.05 eV on a centre and 1 point on a share nine times in ten, but another choice of orbitals often changes a share by 10 to 60% of itself, and typically moves a centre by 0.1 eV, or by 0.3 for an early metal's d and 0.7 for a metal's p."}, "notes": ["Our DFT code projects the states on free atoms' orbitals, made orthogonal by Löwdin's method, and our own script averages over energy, so counts and shares are approximate.", "A shell's centre is the mean energy of the middle 80% of its filled states, over all its element's atoms, and its marks are the means around their 10% and 90% points. Its count includes its share of the bonds, so a formally empty shell has one too.", "What a shell has below the lowest energy that is counted, as in the 2s bands of N, O and F, is left out, so its count can be short.", "Energies are from the valence-band top, and states are counted down to −12 eV. A shell may have gaps between its marks, so its centre is a mean and needn't be a level. Weight in a distant band can pull a mark far out, and the centre too.", "The shares of the highest filled and the lowest empty state are means over any states that are degenerate with them. Those within 0.3 eV can differ, since a flatter band nearby can outweigh that state.", "The rest of the states lies in shells that aren't named, such as most elements' outer s, or in no orbital, as between the atoms. Most metals' empty p shells aren't projected on, so their neighbours' counts and shares take in part of that weight.", "These states are calculated without spin–orbit coupling, which would split Ir 5d and Ta 5d.", "The remaining notes are on the crystal's structure and ground state.", "The magnetic orders were compared without spin–orbit coupling, which is strong on Ir, and can change which is lowest.", "r²SCAN can choose the wrong magnetic order, or give one to a crystal that really has none."], "caution": "The crystal's structure or ground state is in some doubt; see the notes after the results.", "values": {"filled_shells": {"Ir 5d": {"electrons_per_atom": 6.6, "centre_eV": -3.32, "lower_mark_eV": -8.5, "upper_mark_eV": -0.2}, "Ta 5d": {"electrons_per_atom": 2.3, "centre_eV": -6.32, "lower_mark_eV": -9.9, "upper_mark_eV": -3.4}, "P 3p": {"electrons_per_atom": 1.0, "centre_eV": -6.9, "lower_mark_eV": -8.6, "upper_mark_eV": -3.5}, "O 2p": {"electrons_per_atom": 5.0, "centre_eV": -4.65, "lower_mark_eV": -8.6, "upper_mark_eV": -2.1}}, "shares_within_0.3_eV_of_the_valence_band_top_percent": {"Ir 5d": 59, "O 2p": 35, "P 3p": 2, "Ta 5d": 1, "the rest": 3}, "shares_within_0.3_eV_of_the_conduction_band_bottom_percent": {"Ir 5d": 63, "O 2p": 31, "P 3p": 2, "Ta 5d": 1, "the rest": 3}, "shares_of_the_highest_filled_state_percent": {"Ir 5d": 56, "O 2p": 39, "P 3p": 1, "Ta 5d": 1, "the rest": 3}, "shares_of_the_lowest_empty_state_percent": {"Ir 5d": 65, "O 2p": 28, "P 3p": 2, "Ta 5d": 1, "the rest": 3}, "other_spins_edge_below_the_valence_band_top_eV": 0.23, "other_spins_edge_above_the_conduction_band_bottom_eV": 2.27, "top_and_bottom_have_opposite_spins": false}, "structure": {"cell": {"a": 8.419, "b": 8.425, "c": 8.858, "alpha": 61.61, "beta": 61.73, "gamma": 60.17}, "sites": [["Ir", "1a", 0, 0, 0], ["Ir", "1a", 0.496, 0.4962, 0.5128], ["Ta", "1a", 0.2155, 0.2123, 0.3587], ["Ta", "1a", 0.7098, 0.7076, 0.8758], ["P", "1a", 0.1148, 0.8123, 0.6957], ["P", "1a", 0.3146, 0.6114, 0.1933], ["P", "1a", 0.3784, 0.1136, 0.6955], ["P", "1a", 0.6116, 0.8832, 0.1934], ["P", "1a", 0.8145, 0.3767, 0.6947], ["P", "1a", 0.885, 0.3138, 0.1916], ["O", "1a", 0.0863, 0.2434, 0.2083], ["O", "1a", 0.1386, 0.8337, 0.8458], ["O", "1a", 0.155, 0.9752, 0.5192], ["O", "1a", 0.17, 0.8149, 0.1572], ["O", "1a", 0.1846, 0.1389, 0.8445], ["O", "1a", 0.2465, 0.4615, 0.212], ["O", "1a", 0.2479, 0.6146, 0.6799], ["O", "1a", 0.337, 0.5561, 0.3752], ["O", "1a", 0.3541, 0.1523, 0.5185], ["O", "1a", 0.4574, 0.2517, 0.6752], ["O", "1a", 0.4646, 0.0841, 0.2086], ["O", "1a", 0.5078, 0.5925, 0.0406], ["O", "1a", 0.5293, 0.9082, 0.7413], ["O", "1a", 0.5465, 0.7397, 0.3736], ["O", "1a", 0.5964, 0.8617, 0.0383], ["O", "1a", 0.616, 0.4565, 0.6755], ["O", "1a", 0.739, 0.3387, 0.3697], ["O", "1a", 0.8163, 0.8578, 0.1611], ["O", "1a", 0.8218, 0.5305, 0.7383], ["O", "1a", 0.8282, 0.1852, 0.8471], ["O", "1a", 0.8618, 0.1698, 0.1525], ["O", "1a", 0.8666, 0.5053, 0.0353], ["O", "1a", 0.9076, 0.8252, 0.7396], ["O", "1a", 0.9777, 0.3502, 0.5193]], "relaxed_in": "r²SCAN", "starting_structure": "a guess, made by putting other elements into another crystal's structure, and relaxing or resizing it with learned potentials"}, "ground_state": {"method": "r²SCAN", "program": "our DFT code", "energy_above_hull_meV_per_atom": 6, "magnetic_order": "ferromagnetic", "kind_of_order_is_decided_in_this_method": false}, "notes_on_the_results": {"notes": ["The remaining notes are on the crystal's structure and ground state.", "The crystal's structure is within 0.1 Å of space group R3.", "The crystal's relaxation began in space group R3c with 34 atoms in the primitive cell, and didn't keep that symmetry.", "The magnetic order is undecided, since the lowest states are too close to rank with confidence.", "The gap depends on the order: in r²SCAN and on the same k-points, another state, with opposed spins and no net moment, has a gap that is 0.08 eV wider.", "Without a U, the gap in r²SCAN of a compound with moments on an open d shell can be several times too narrow."]}, "run_times": {"this_property": ["Our DFT code, r²SCAN single point with density of states (68 atoms, 48 k-points, 256-point k-mesh for the density of states, spin-polarised): 49 min on 16 vCPUs (AMD EPYC)."]}}